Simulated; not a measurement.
{"series": "Thermal ALD from Ir(C2H4)2(acac) and O3 and then H2", "what_changes": "the film or its face", "about": "These values are gathered from the members' own records, and the series may have further members that aren't given here. A pair of members is compared in the methods that have both. The methods disagree on it if two put it in opposite orders, each by more than any stated margin, and it's otherwise too close to tell if one is within that margin. Signs are counted likewise. A percentage is null where the mean size is within the margin. Agreement between methods doesn't show that they're right.", "quantities": [{"quantity": "the lowest temperature at which the film grows, limited or not, in K", "methods_and_checks": ["Our own mean-field simulations of thermal ALD on one face of the film, every 25 °C from 50 to 650 °C, with rate constants from plane-wave DFT: rev-vdW-DF2's structures and vibrations, and each functional's single points. Doses are 10 Pa of the precursor for 2 s and 100 Pa of each co-reactant for 10 s. optB88-vdW is close kin to rev-vdW-DF2, and RPBE has no dispersion, which can give a molecule a false barrier to landing. The model has only the film's own surface and buries free carbon only where a quantity says so, so it can miss the decomposition that ends a real window. It assumes that by-products never return, so that an uphill cycle can run, that a dose of Si or B limits itself, and that just one layer of a compound film can react in a cycle, and mixes freely. It also assumes that H and a co-reactant's own species don't crowd the precursor's, though in DFT's layers they do. Many windows rest on that, so a note gives rev-vdW-DF2's value with shared crowding where it differs. Each cycle has its own list of steps, whose choice can change a carbon-bearing precursor's growth hundreds of times, and decide whether there is any. A full layer can jam, since a step's products need their whole size in it, which can give a false lack of growth. Growth can be very sensitive to those sizes: making one residue 7% smaller cut one cycle's a hundredfold, and giving fragments that differ only in H their own sizes, in place of one, moved some onsets by over 200 K, in several functionals alike. Growth counts as the film's where it's near its composition, the precursor doesn't go on depositing with its residues, and no one foreign solid stays favoured, with over one atom a nm² of its foreign elements on the face, through all the doses (in unlimited growth, the precursor's) of the last cycle, or of most of the last ones where they swing. One usually is after some dose, so a real film may be impure. Growth doesn't count as self-limited where a longer dose of the precursor, or of a co-reactant with Al or Zn, was found to raise the deposit steeply, to several layers. All four functionals put every checked deposition from a halide, a carbonyl or RuO4 too far uphill, by about half of its enthalpy's mean size, so a lack of growth, or etching, may be false even where they agree. This model missed our pass mark against published processes (70% of each outcome right, and temperatures within 50 K, better than guessing their median and 75% in order). So did an earlier version, whose cases guided its changes. It ran at its own doses, on flat faces, and is fitted to no case, but wasn't built blind to any. Growth counted, self-limited or not, at any temperature that the paper tried, unless one foreign solid stayed favoured. The figures are rev-vdW-DF2's. Its new cases are too few for a pass. Of 6 processes that grew the metal, it grew it in 3, but all of those are just old cases with one more dose. In 6 that grew an oxide or a nitride, it grew no metal, but nothing else either. For 7 precursors, its temperatures of decomposition were a mean 219 K from the published ones (42% of the absolute temperature; +162 K with its sign), or 120 K (23%; +40 K) if their carbon can become graphite, against 85 K for guessing their median. Many of the published ones are only upper bounds, and one is disputed. On the old cases, which are no test of the changes, it grew the metal in 19 of the 24 that did (RPBE in 4, and rev-vdW-DF2 in 2 if every adsorbate crowds every other), and wrongly in 3 of the 11 that didn't. It was off by 78 K (16%; +58 K) in 18 lowest reported temperatures of growth, against 47 K for guessing, and by 267 K (50%; +255 K) in 8 of decomposition, or 126 K (24%; +37 K) with graphite, against 86 K. Temperatures outside 50 to 650 °C count as those ends, and without graphite 9 of the 15 precursors didn't decompose below 650 °C. Most of the processes that grew the metal burn the ligands of Ru, Rh or Ir, and none confirms the model's growth from a chloride, or of a silicide or an aluminide. The model also missed our pass mark on published processes for Co, Cu, Ni, Pt, W and four nitrides, with no silicide or aluminide among them. They were listed beforehand, but the model was then changed after runs on closely related cycles, and a few weren't calculated. In rev-vdW-DF2 it grew the metal in 13 of 15 that did (7 if every adsorbate crowds every other, and 4 in RPBE), though two of those were only a Cu precursor's own decomposition. The count stayed at 13 until more of nitrogen's steps were added, which made it 14, but that came after these results had been seen, so the gain is no test. It grew the metal in just 2 of 12 more that had been set aside as poorer tests. It grew a conducting nitride in 2 of 10 that did, and only from 450 °C. Of 28 that gave an oxide, another nitride or nothing, it wrongly grew the conductor in 11 (4 with that crowding), and nothing in 14. With O₂ or O₃ as the only co-reactant, all 12 processes of Co, Cu, Ni and W really gave oxides, but it gave the metal in 7. It was off by a mean 122 K (23% of the absolute temperature; +89 K with its sign) in 11 lowest reported temperatures of growth, most of all on the nitrides, against 79 K for guessing their median. In 11 temperatures of decomposition, many only bounds and none on Cu or Ni, it was off by 264 K (51%; +264 K), or 135 K (26%; +84 K) with graphite, against 66 K. Those figures count as 650 °C the 2 that didn't grow below that, and the 7 that didn't decompose (1 with graphite)."], "members": [{"member": "Ir(100)", "note": "None up to 923 K in RPBE. With shared crowding, 448 K. The cycles already deposit from 323 K in rev-vdW-DF2 (solid C), and only the favouring of that solid keeps this from counting. How much of it would form wasn't calculated. At 225 °C rev-vdW-DF2 favours solid C after Ir(C2H4)2(acac), by 1.11 eV an atom; and IrO2 after O3, by 0.49 eV an atom. The model keeps such atoms on top, for another dose to remove, so a real film may be less pure, or that solid. As the precursor lands, a ligand already lets go of much of its hold on the metal, so its binding includes that, and its first barriers aren't those of the whole molecule. Whether a search finds such a form is partly chance, and can make similar precursors' binding differ by over 2 eV. The precursor's carbon has no sink in the model's main runs, so any that stays shuts the face, and limits the growth by assumption. A lack of deposition by the precursor alone, or a window's upper end, is therefore no sign that it's stable. In the other limit, if its carbon can also become graphite with no barrier, which may be too easy, the precursor alone first goes on depositing at 175 °C in rev-vdW-DF2. Only bare C atoms and chains become graphite, so any other fragments can jam the face, and delay that by over 100 K. IrO2 or IrO3 leaves as fast as its vapour pressure in the model allows at 325 to 650 °C in rev-vdW-DF2; 500 to 650 °C in r²SCAN+rVV10; 350 to 650 °C in optB88-vdW. That rate is an upper bound, and the pressure can be several powers of ten off, so any etching, onset or end of growth there is unsure. At 100 °C in r²SCAN+rVV10 the cycles don't settle, but swing, and their mean is given. Such swings need the model's uniform layer, and may not be real. Up to 400 °C the film is etched as IrO3 in only some functionals (375 to 400 °C in rev-vdW-DF2; 400 °C in optB88-vdW; 50 to 400 °C in RPBE), so that may be their error. At 50 °C that gas's vapour pressure is about 1e-21 Pa in rev-vdW-DF2, 1e-30 Pa in r²SCAN+rVV10, 1e-22 Pa in optB88-vdW and 1e2 Pa in RPBE.", "rev-vdW-DF2": 373.0, "r²SCAN+rVV10": 373.0, "optB88-vdW": 348.0}, {"member": "Ir(111)", "note": "None up to 923 K in RPBE. With shared crowding, 498 K. At 250 °C rev-vdW-DF2 favours solid C after Ir(C2H4)2(acac), by 1.03 eV an atom; and IrO2 after O3, by 1.05 eV an atom. The model keeps such atoms on top, for another dose to remove, so a real film may be less pure, or that solid. The precursor's carbon has no sink in the model's main runs, so any that stays shuts the face, and limits the growth by assumption. A lack of deposition by the precursor alone, or a window's upper end, is therefore no sign that it's stable. In the other limit, if its carbon can also become graphite with no barrier, which may be too easy, the precursor alone first goes on depositing at 150 °C in rev-vdW-DF2. Only bare C atoms and chains become graphite, so any other fragments can jam the face, and delay that by over 100 K. IrO2 or IrO3 leaves as fast as its vapour pressure in the model allows at 325 to 350 and 425 to 650 °C in rev-vdW-DF2; 500 to 650 °C in r²SCAN+rVV10; 325 to 650 °C in optB88-vdW. That rate is an upper bound, and the pressure can be several powers of ten off, so any etching, onset or end of growth there is unsure. Up to 400 °C the film is etched as IrO3 in only some functionals (400 °C in rev-vdW-DF2; 50 to 400 °C in RPBE), so that may be their error. At 50 °C that gas's vapour pressure is about 1e-21 Pa in rev-vdW-DF2, 1e-30 Pa in r²SCAN+rVV10, 1e-22 Pa in optB88-vdW and 1e2 Pa in RPBE.", "rev-vdW-DF2": 398.0, "r²SCAN+rVV10": 398.0, "optB88-vdW": 448.0}, {"member": "Ir(211)", "note": "None up to 923 K in RPBE. With shared crowding, 448 K. At 275 °C rev-vdW-DF2 favours solid C after Ir(C2H4)2(acac), by 1.08 eV an atom; and IrO2 after O3, by 1.11 eV an atom. The model keeps such atoms on top, for another dose to remove, so a real film may be less pure, or that solid. In the model all sites are alike, and each fragment and top has the best place that was found, so on this face every site can act as the step's edge, and the terraces have no paths of their own. The precursor's carbon has no sink in the model's main runs, so any that stays shuts the face, and limits the growth by assumption. A lack of deposition by the precursor alone, or a window's upper end, is therefore no sign that it's stable. In the other limit, if its carbon can also become graphite with no barrier, which may be too easy, the precursor alone first goes on depositing at 200 °C in rev-vdW-DF2. Only bare C atoms and chains become graphite, so any other fragments can jam the face, and delay that by over 100 K. IrO2 or IrO3 leaves as fast as its vapour pressure in the model allows at 325 and 400 to 650 °C in rev-vdW-DF2; 500 to 650 °C in r²SCAN+rVV10; 325 to 650 °C in optB88-vdW; 75 °C in RPBE. That rate is an upper bound, and the pressure can be several powers of ten off, so any etching, onset or end of growth there is unsure. Up to 400 °C the film is etched as IrO3 in only some functionals (400 °C in rev-vdW-DF2; 400 °C in optB88-vdW; 50 to 400 °C in RPBE), so that may be their error. At 50 °C that gas's vapour pressure is about 1e-21 Pa in rev-vdW-DF2, 1e-30 Pa in r²SCAN+rVV10, 1e-22 Pa in optB88-vdW and 1e2 Pa in RPBE.", "rev-vdW-DF2": 423.0, "r²SCAN+rVV10": 423.0, "optB88-vdW": 423.0}], "agreement": {"margin": 25.0, "all methods": {"on_each_member's_sign": {"agree": 3, "disagree": 0}, "on_each_pair's_order": {"agree": 1, "disagree": 0, "too_close_to_tell": 2}}, "r²SCAN+rVV10 against rev-vdW-DF2": {"on_each_member's_sign": {"agree": 3, "disagree": 0}, "on_each_pair's_order": {"agree": 1, "disagree": 0, "too_close_to_tell": 2}, "mean_difference": 0.0, "mean_absolute_difference_as_percent_of_the_mean_size": 0.0, "mean_absolute_difference_in_changes_between_members_as_percent_of_their_mean_size": 0.0}, "optB88-vdW against rev-vdW-DF2": {"on_each_member's_sign": {"agree": 3, "disagree": 0}, "on_each_pair's_order": {"agree": 1, "disagree": 0, "too_close_to_tell": 2}, "mean_difference": 8.33, "mean_absolute_difference_as_percent_of_the_mean_size": 6.3, "mean_absolute_difference_in_changes_between_members_as_percent_of_their_mean_size": 150.0}}}, {"quantity": "the lowest temperature at which one dose of the precursor by itself leaves a C atom a nm² in broken ligands, in K", "methods_and_checks": ["Our own mean-field simulations of thermal ALD on one face of the film, every 25 °C from 50 to 650 °C, with rate constants from plane-wave DFT: rev-vdW-DF2's structures and vibrations, and each functional's single points. Doses are 10 Pa of the precursor for 2 s and 100 Pa of each co-reactant for 10 s. optB88-vdW is close kin to rev-vdW-DF2, and RPBE has no dispersion, which can give a molecule a false barrier to landing. The model has only the film's own surface and buries free carbon only where a quantity says so, so it can miss the decomposition that ends a real window. It assumes that by-products never return, so that an uphill cycle can run, that a dose of Si or B limits itself, and that just one layer of a compound film can react in a cycle, and mixes freely. It also assumes that H and a co-reactant's own species don't crowd the precursor's, though in DFT's layers they do. Many windows rest on that, so a note gives rev-vdW-DF2's value with shared crowding where it differs. Each cycle has its own list of steps, whose choice can change a carbon-bearing precursor's growth hundreds of times, and decide whether there is any. A full layer can jam, since a step's products need their whole size in it, which can give a false lack of growth. Growth can be very sensitive to those sizes: making one residue 7% smaller cut one cycle's a hundredfold, and giving fragments that differ only in H their own sizes, in place of one, moved some onsets by over 200 K, in several functionals alike. Growth counts as the film's where it's near its composition, the precursor doesn't go on depositing with its residues, and no one foreign solid stays favoured, with over one atom a nm² of its foreign elements on the face, through all the doses (in unlimited growth, the precursor's) of the last cycle, or of most of the last ones where they swing. One usually is after some dose, so a real film may be impure. Growth doesn't count as self-limited where a longer dose of the precursor, or of a co-reactant with Al or Zn, was found to raise the deposit steeply, to several layers. All four functionals put every checked deposition from a halide, a carbonyl or RuO4 too far uphill, by about half of its enthalpy's mean size, so a lack of growth, or etching, may be false even where they agree. This model missed our pass mark against published processes (70% of each outcome right, and temperatures within 50 K, better than guessing their median and 75% in order). So did an earlier version, whose cases guided its changes. It ran at its own doses, on flat faces, and is fitted to no case, but wasn't built blind to any. Growth counted, self-limited or not, at any temperature that the paper tried, unless one foreign solid stayed favoured. The figures are rev-vdW-DF2's. Its new cases are too few for a pass. Of 6 processes that grew the metal, it grew it in 3, but all of those are just old cases with one more dose. In 6 that grew an oxide or a nitride, it grew no metal, but nothing else either. For 7 precursors, its temperatures of decomposition were a mean 219 K from the published ones (42% of the absolute temperature; +162 K with its sign), or 120 K (23%; +40 K) if their carbon can become graphite, against 85 K for guessing their median. Many of the published ones are only upper bounds, and one is disputed. On the old cases, which are no test of the changes, it grew the metal in 19 of the 24 that did (RPBE in 4, and rev-vdW-DF2 in 2 if every adsorbate crowds every other), and wrongly in 3 of the 11 that didn't. It was off by 78 K (16%; +58 K) in 18 lowest reported temperatures of growth, against 47 K for guessing, and by 267 K (50%; +255 K) in 8 of decomposition, or 126 K (24%; +37 K) with graphite, against 86 K. Temperatures outside 50 to 650 °C count as those ends, and without graphite 9 of the 15 precursors didn't decompose below 650 °C. Most of the processes that grew the metal burn the ligands of Ru, Rh or Ir, and none confirms the model's growth from a chloride, or of a silicide or an aluminide. The model also missed our pass mark on published processes for Co, Cu, Ni, Pt, W and four nitrides, with no silicide or aluminide among them. They were listed beforehand, but the model was then changed after runs on closely related cycles, and a few weren't calculated. In rev-vdW-DF2 it grew the metal in 13 of 15 that did (7 if every adsorbate crowds every other, and 4 in RPBE), though two of those were only a Cu precursor's own decomposition. The count stayed at 13 until more of nitrogen's steps were added, which made it 14, but that came after these results had been seen, so the gain is no test. It grew the metal in just 2 of 12 more that had been set aside as poorer tests. It grew a conducting nitride in 2 of 10 that did, and only from 450 °C. Of 28 that gave an oxide, another nitride or nothing, it wrongly grew the conductor in 11 (4 with that crowding), and nothing in 14. With O₂ or O₃ as the only co-reactant, all 12 processes of Co, Cu, Ni and W really gave oxides, but it gave the metal in 7. It was off by a mean 122 K (23% of the absolute temperature; +89 K with its sign) in 11 lowest reported temperatures of growth, most of all on the nitrides, against 79 K for guessing their median. In 11 temperatures of decomposition, many only bounds and none on Cu or Ni, it was off by 264 K (51%; +264 K), or 135 K (26%; +84 K) with graphite, against 66 K. Those figures count as 650 °C the 2 that didn't grow below that, and the 7 that didn't decompose (1 with graphite)."], "members": [{"member": "Ir(100)", "note": "Perhaps lower in rev-vdW-DF2, r²SCAN+rVV10, optB88-vdW and RPBE. As the precursor lands, a ligand already lets go of much of its hold on the metal, so its binding includes that, and its first barriers aren't those of the whole molecule. Whether a search finds such a form is partly chance, and can make similar precursors' binding differ by over 2 eV. The precursor's carbon has no sink in the model's main runs, so any that stays shuts the face, and limits the growth by assumption. A lack of deposition by the precursor alone, or a window's upper end, is therefore no sign that it's stable. In the other limit, if its carbon can also become graphite with no barrier, which may be too easy, the precursor alone first goes on depositing at 175 °C in rev-vdW-DF2. Only bare C atoms and chains become graphite, so any other fragments can jam the face, and delay that by over 100 K.", "rev-vdW-DF2": 323.0, "r²SCAN+rVV10": 323.0, "optB88-vdW": 323.0, "RPBE": 323.0}, {"member": "Ir(111)", "note": "None up to 923 K in RPBE. Perhaps lower in rev-vdW-DF2, r²SCAN+rVV10 and optB88-vdW. The precursor's carbon has no sink in the model's main runs, so any that stays shuts the face, and limits the growth by assumption. A lack of deposition by the precursor alone, or a window's upper end, is therefore no sign that it's stable. In the other limit, if its carbon can also become graphite with no barrier, which may be too easy, the precursor alone first goes on depositing at 150 °C in rev-vdW-DF2. Only bare C atoms and chains become graphite, so any other fragments can jam the face, and delay that by over 100 K.", "rev-vdW-DF2": 323.0, "r²SCAN+rVV10": 323.0, "optB88-vdW": 323.0}, {"member": "Ir(211)", "note": "Perhaps lower in rev-vdW-DF2, r²SCAN+rVV10, optB88-vdW and RPBE. In the model all sites are alike, and each fragment and top has the best place that was found, so on this face every site can act as the step's edge, and the terraces have no paths of their own. The precursor's carbon has no sink in the model's main runs, so any that stays shuts the face, and limits the growth by assumption. A lack of deposition by the precursor alone, or a window's upper end, is therefore no sign that it's stable. In the other limit, if its carbon can also become graphite with no barrier, which may be too easy, the precursor alone first goes on depositing at 200 °C in rev-vdW-DF2. Only bare C atoms and chains become graphite, so any other fragments can jam the face, and delay that by over 100 K.", "rev-vdW-DF2": 323.0, "r²SCAN+rVV10": 323.0, "optB88-vdW": 323.0, "RPBE": 323.0}], "agreement": {"margin": 25.0, "all methods but RPBE": {"on_each_member's_sign": {"agree": 3, "disagree": 0}, "on_each_pair's_order": {"agree": 0, "disagree": 0, "too_close_to_tell": 3}}, "all methods": {"on_each_member's_sign": {"agree": 3, "disagree": 0}, "on_each_pair's_order": {"agree": 0, "disagree": 0, "too_close_to_tell": 3}}, "r²SCAN+rVV10 against rev-vdW-DF2": {"on_each_member's_sign": {"agree": 3, "disagree": 0}, "on_each_pair's_order": {"agree": 0, "disagree": 0, "too_close_to_tell": 3}, "mean_difference": 0.0, "mean_absolute_difference_as_percent_of_the_mean_size": 0.0, "mean_absolute_difference_in_changes_between_members_as_percent_of_their_mean_size": null}, "optB88-vdW against rev-vdW-DF2": {"on_each_member's_sign": {"agree": 3, "disagree": 0}, "on_each_pair's_order": {"agree": 0, "disagree": 0, "too_close_to_tell": 3}, "mean_difference": 0.0, "mean_absolute_difference_as_percent_of_the_mean_size": 0.0, "mean_absolute_difference_in_changes_between_members_as_percent_of_their_mean_size": null}, "RPBE against rev-vdW-DF2": {"on_each_member's_sign": {"agree": 2, "disagree": 0}, "on_each_pair's_order": {"agree": 0, "disagree": 0, "too_close_to_tell": 1}, "mean_difference": 0.0, "mean_absolute_difference_as_percent_of_the_mean_size": 0.0, "mean_absolute_difference_in_changes_between_members_as_percent_of_their_mean_size": null}}}, {"quantity": "the lowest temperature at which the precursor by itself goes on depositing if its carbon can also become graphite with no barrier, in K", "methods_and_checks": ["Our own mean-field simulations of thermal ALD on one face of the film, every 25 °C from 50 to 650 °C, with rate constants from plane-wave DFT: rev-vdW-DF2's structures and vibrations, and each functional's single points. Doses are 10 Pa of the precursor for 2 s and 100 Pa of each co-reactant for 10 s. optB88-vdW is close kin to rev-vdW-DF2, and RPBE has no dispersion, which can give a molecule a false barrier to landing. The model has only the film's own surface and buries free carbon only where a quantity says so, so it can miss the decomposition that ends a real window. It assumes that by-products never return, so that an uphill cycle can run, that a dose of Si or B limits itself, and that just one layer of a compound film can react in a cycle, and mixes freely. It also assumes that H and a co-reactant's own species don't crowd the precursor's, though in DFT's layers they do. Many windows rest on that, so a note gives rev-vdW-DF2's value with shared crowding where it differs. Each cycle has its own list of steps, whose choice can change a carbon-bearing precursor's growth hundreds of times, and decide whether there is any. A full layer can jam, since a step's products need their whole size in it, which can give a false lack of growth. Growth can be very sensitive to those sizes: making one residue 7% smaller cut one cycle's a hundredfold, and giving fragments that differ only in H their own sizes, in place of one, moved some onsets by over 200 K, in several functionals alike. Growth counts as the film's where it's near its composition, the precursor doesn't go on depositing with its residues, and no one foreign solid stays favoured, with over one atom a nm² of its foreign elements on the face, through all the doses (in unlimited growth, the precursor's) of the last cycle, or of most of the last ones where they swing. One usually is after some dose, so a real film may be impure. Growth doesn't count as self-limited where a longer dose of the precursor, or of a co-reactant with Al or Zn, was found to raise the deposit steeply, to several layers. All four functionals put every checked deposition from a halide, a carbonyl or RuO4 too far uphill, by about half of its enthalpy's mean size, so a lack of growth, or etching, may be false even where they agree. This model missed our pass mark against published processes (70% of each outcome right, and temperatures within 50 K, better than guessing their median and 75% in order). So did an earlier version, whose cases guided its changes. It ran at its own doses, on flat faces, and is fitted to no case, but wasn't built blind to any. Growth counted, self-limited or not, at any temperature that the paper tried, unless one foreign solid stayed favoured. The figures are rev-vdW-DF2's. Its new cases are too few for a pass. Of 6 processes that grew the metal, it grew it in 3, but all of those are just old cases with one more dose. In 6 that grew an oxide or a nitride, it grew no metal, but nothing else either. For 7 precursors, its temperatures of decomposition were a mean 219 K from the published ones (42% of the absolute temperature; +162 K with its sign), or 120 K (23%; +40 K) if their carbon can become graphite, against 85 K for guessing their median. Many of the published ones are only upper bounds, and one is disputed. On the old cases, which are no test of the changes, it grew the metal in 19 of the 24 that did (RPBE in 4, and rev-vdW-DF2 in 2 if every adsorbate crowds every other), and wrongly in 3 of the 11 that didn't. It was off by 78 K (16%; +58 K) in 18 lowest reported temperatures of growth, against 47 K for guessing, and by 267 K (50%; +255 K) in 8 of decomposition, or 126 K (24%; +37 K) with graphite, against 86 K. Temperatures outside 50 to 650 °C count as those ends, and without graphite 9 of the 15 precursors didn't decompose below 650 °C. Most of the processes that grew the metal burn the ligands of Ru, Rh or Ir, and none confirms the model's growth from a chloride, or of a silicide or an aluminide. The model also missed our pass mark on published processes for Co, Cu, Ni, Pt, W and four nitrides, with no silicide or aluminide among them. They were listed beforehand, but the model was then changed after runs on closely related cycles, and a few weren't calculated. In rev-vdW-DF2 it grew the metal in 13 of 15 that did (7 if every adsorbate crowds every other, and 4 in RPBE), though two of those were only a Cu precursor's own decomposition. The count stayed at 13 until more of nitrogen's steps were added, which made it 14, but that came after these results had been seen, so the gain is no test. It grew the metal in just 2 of 12 more that had been set aside as poorer tests. It grew a conducting nitride in 2 of 10 that did, and only from 450 °C. Of 28 that gave an oxide, another nitride or nothing, it wrongly grew the conductor in 11 (4 with that crowding), and nothing in 14. With O₂ or O₃ as the only co-reactant, all 12 processes of Co, Cu, Ni and W really gave oxides, but it gave the metal in 7. It was off by a mean 122 K (23% of the absolute temperature; +89 K with its sign) in 11 lowest reported temperatures of growth, most of all on the nitrides, against 79 K for guessing their median. In 11 temperatures of decomposition, many only bounds and none on Cu or Ni, it was off by 264 K (51%; +264 K), or 135 K (26%; +84 K) with graphite, against 66 K. Those figures count as 650 °C the 2 that didn't grow below that, and the 7 that didn't decompose (1 with graphite)."], "members": [{"member": "Ir(100)", "note": "No temperature can be given in RPBE. With shared crowding, 473 K. As the precursor lands, a ligand already lets go of much of its hold on the metal, so its binding includes that, and its first barriers aren't those of the whole molecule. Whether a search finds such a form is partly chance, and can make similar precursors' binding differ by over 2 eV. The precursor's carbon has no sink in the model's main runs, so any that stays shuts the face, and limits the growth by assumption. A lack of deposition by the precursor alone, or a window's upper end, is therefore no sign that it's stable. In the other limit, if its carbon can also become graphite with no barrier, which may be too easy, the precursor alone first goes on depositing at 175 °C in rev-vdW-DF2. Only bare C atoms and chains become graphite, so any other fragments can jam the face, and delay that by over 100 K.", "rev-vdW-DF2": 448.0, "r²SCAN+rVV10": 448.0, "optB88-vdW": 448.0}, {"member": "Ir(111)", "note": "No temperature can be given in RPBE. With shared crowding, 448 K. The precursor's carbon has no sink in the model's main runs, so any that stays shuts the face, and limits the growth by assumption. A lack of deposition by the precursor alone, or a window's upper end, is therefore no sign that it's stable. In the other limit, if its carbon can also become graphite with no barrier, which may be too easy, the precursor alone first goes on depositing at 150 °C in rev-vdW-DF2. Only bare C atoms and chains become graphite, so any other fragments can jam the face, and delay that by over 100 K.", "rev-vdW-DF2": 423.0, "r²SCAN+rVV10": 473.0, "optB88-vdW": 423.0}, {"member": "Ir(211)", "note": "In the model all sites are alike, and each fragment and top has the best place that was found, so on this face every site can act as the step's edge, and the terraces have no paths of their own. The precursor's carbon has no sink in the model's main runs, so any that stays shuts the face, and limits the growth by assumption. A lack of deposition by the precursor alone, or a window's upper end, is therefore no sign that it's stable. In the other limit, if its carbon can also become graphite with no barrier, which may be too easy, the precursor alone first goes on depositing at 200 °C in rev-vdW-DF2. Only bare C atoms and chains become graphite, so any other fragments can jam the face, and delay that by over 100 K.", "rev-vdW-DF2": 473.0, "r²SCAN+rVV10": 498.0, "optB88-vdW": 498.0, "RPBE": 573.0}], "agreement": {"margin": 25.0, "all methods but RPBE": {"on_each_member's_sign": {"agree": 3, "disagree": 0}, "on_each_pair's_order": {"agree": 0, "disagree": 0, "too_close_to_tell": 3}}, "all methods": {"on_each_member's_sign": {"agree": 3, "disagree": 0}, "on_each_pair's_order": {"agree": 0, "disagree": 0, "too_close_to_tell": 3}}, "r²SCAN+rVV10 against rev-vdW-DF2": {"on_each_member's_sign": {"agree": 3, "disagree": 0}, "on_each_pair's_order": {"agree": 0, "disagree": 0, "too_close_to_tell": 3}, "mean_difference": 25.0, "mean_absolute_difference_as_percent_of_the_mean_size": 5.6, "mean_absolute_difference_in_changes_between_members_as_percent_of_their_mean_size": 100.0}, "optB88-vdW against rev-vdW-DF2": {"on_each_member's_sign": {"agree": 3, "disagree": 0}, "on_each_pair's_order": {"agree": 1, "disagree": 0, "too_close_to_tell": 2}, "mean_difference": 8.33, "mean_absolute_difference_as_percent_of_the_mean_size": 1.9, "mean_absolute_difference_in_changes_between_members_as_percent_of_their_mean_size": 50.0}}}, {"quantity": "the width of the film's window of self-limited growth up to 400 °C, in K (25 for each temperature in it)", "methods_and_checks": ["Our own mean-field simulations of thermal ALD on one face of the film, every 25 °C from 50 to 650 °C, with rate constants from plane-wave DFT: rev-vdW-DF2's structures and vibrations, and each functional's single points. Doses are 10 Pa of the precursor for 2 s and 100 Pa of each co-reactant for 10 s. optB88-vdW is close kin to rev-vdW-DF2, and RPBE has no dispersion, which can give a molecule a false barrier to landing. The model has only the film's own surface and buries free carbon only where a quantity says so, so it can miss the decomposition that ends a real window. It assumes that by-products never return, so that an uphill cycle can run, that a dose of Si or B limits itself, and that just one layer of a compound film can react in a cycle, and mixes freely. It also assumes that H and a co-reactant's own species don't crowd the precursor's, though in DFT's layers they do. Many windows rest on that, so a note gives rev-vdW-DF2's value with shared crowding where it differs. Each cycle has its own list of steps, whose choice can change a carbon-bearing precursor's growth hundreds of times, and decide whether there is any. A full layer can jam, since a step's products need their whole size in it, which can give a false lack of growth. Growth can be very sensitive to those sizes: making one residue 7% smaller cut one cycle's a hundredfold, and giving fragments that differ only in H their own sizes, in place of one, moved some onsets by over 200 K, in several functionals alike. Growth counts as the film's where it's near its composition, the precursor doesn't go on depositing with its residues, and no one foreign solid stays favoured, with over one atom a nm² of its foreign elements on the face, through all the doses (in unlimited growth, the precursor's) of the last cycle, or of most of the last ones where they swing. One usually is after some dose, so a real film may be impure. Growth doesn't count as self-limited where a longer dose of the precursor, or of a co-reactant with Al or Zn, was found to raise the deposit steeply, to several layers. All four functionals put every checked deposition from a halide, a carbonyl or RuO4 too far uphill, by about half of its enthalpy's mean size, so a lack of growth, or etching, may be false even where they agree. This model missed our pass mark against published processes (70% of each outcome right, and temperatures within 50 K, better than guessing their median and 75% in order). So did an earlier version, whose cases guided its changes. It ran at its own doses, on flat faces, and is fitted to no case, but wasn't built blind to any. Growth counted, self-limited or not, at any temperature that the paper tried, unless one foreign solid stayed favoured. The figures are rev-vdW-DF2's. Its new cases are too few for a pass. Of 6 processes that grew the metal, it grew it in 3, but all of those are just old cases with one more dose. In 6 that grew an oxide or a nitride, it grew no metal, but nothing else either. For 7 precursors, its temperatures of decomposition were a mean 219 K from the published ones (42% of the absolute temperature; +162 K with its sign), or 120 K (23%; +40 K) if their carbon can become graphite, against 85 K for guessing their median. Many of the published ones are only upper bounds, and one is disputed. On the old cases, which are no test of the changes, it grew the metal in 19 of the 24 that did (RPBE in 4, and rev-vdW-DF2 in 2 if every adsorbate crowds every other), and wrongly in 3 of the 11 that didn't. It was off by 78 K (16%; +58 K) in 18 lowest reported temperatures of growth, against 47 K for guessing, and by 267 K (50%; +255 K) in 8 of decomposition, or 126 K (24%; +37 K) with graphite, against 86 K. Temperatures outside 50 to 650 °C count as those ends, and without graphite 9 of the 15 precursors didn't decompose below 650 °C. Most of the processes that grew the metal burn the ligands of Ru, Rh or Ir, and none confirms the model's growth from a chloride, or of a silicide or an aluminide. The model also missed our pass mark on published processes for Co, Cu, Ni, Pt, W and four nitrides, with no silicide or aluminide among them. They were listed beforehand, but the model was then changed after runs on closely related cycles, and a few weren't calculated. In rev-vdW-DF2 it grew the metal in 13 of 15 that did (7 if every adsorbate crowds every other, and 4 in RPBE), though two of those were only a Cu precursor's own decomposition. The count stayed at 13 until more of nitrogen's steps were added, which made it 14, but that came after these results had been seen, so the gain is no test. It grew the metal in just 2 of 12 more that had been set aside as poorer tests. It grew a conducting nitride in 2 of 10 that did, and only from 450 °C. Of 28 that gave an oxide, another nitride or nothing, it wrongly grew the conductor in 11 (4 with that crowding), and nothing in 14. With O₂ or O₃ as the only co-reactant, all 12 processes of Co, Cu, Ni and W really gave oxides, but it gave the metal in 7. It was off by a mean 122 K (23% of the absolute temperature; +89 K with its sign) in 11 lowest reported temperatures of growth, most of all on the nitrides, against 79 K for guessing their median. In 11 temperatures of decomposition, many only bounds and none on Cu or Ni, it was off by 264 K (51%; +264 K), or 135 K (26%; +84 K) with graphite, against 66 K. Those figures count as 650 °C the 2 that didn't grow below that, and the 7 that didn't decompose (1 with graphite)."], "members": [{"member": "Ir(100)", "note": "With shared crowding, 200 K. The precursor's own deposition leaves 75 K of rev-vdW-DF2's window if its carbon can also become graphite with no barrier. At 225 °C rev-vdW-DF2 favours solid C after Ir(C2H4)2(acac), by 1.11 eV an atom; and IrO2 after O3, by 0.49 eV an atom. The model keeps such atoms on top, for another dose to remove, so a real film may be less pure, or that solid. As the precursor lands, a ligand already lets go of much of its hold on the metal, so its binding includes that, and its first barriers aren't those of the whole molecule. Whether a search finds such a form is partly chance, and can make similar precursors' binding differ by over 2 eV. The precursor's carbon has no sink in the model's main runs, so any that stays shuts the face, and limits the growth by assumption. A lack of deposition by the precursor alone, or a window's upper end, is therefore no sign that it's stable. In the other limit, if its carbon can also become graphite with no barrier, which may be too easy, the precursor alone first goes on depositing at 175 °C in rev-vdW-DF2. Only bare C atoms and chains become graphite, so any other fragments can jam the face, and delay that by over 100 K. IrO2 or IrO3 leaves as fast as its vapour pressure in the model allows at 325 to 650 °C in rev-vdW-DF2; 500 to 650 °C in r²SCAN+rVV10; 350 to 650 °C in optB88-vdW. That rate is an upper bound, and the pressure can be several powers of ten off, so any etching, onset or end of growth there is unsure. At 100 °C in r²SCAN+rVV10 the cycles don't settle, but swing, and their mean is given. Such swings need the model's uniform layer, and may not be real. Up to 400 °C the film is etched as IrO3 in only some functionals (375 to 400 °C in rev-vdW-DF2; 400 °C in optB88-vdW; 50 to 400 °C in RPBE), so that may be their error. At 50 °C that gas's vapour pressure is about 1e-21 Pa in rev-vdW-DF2, 1e-30 Pa in r²SCAN+rVV10, 1e-22 Pa in optB88-vdW and 1e2 Pa in RPBE.", "rev-vdW-DF2": 275.0, "r²SCAN+rVV10": 325.0, "optB88-vdW": 325.0, "RPBE": 0.0}, {"member": "Ir(111)", "note": "With shared crowding, 150 K. The precursor's own deposition leaves 50 K of rev-vdW-DF2's window if its carbon can also become graphite with no barrier. At 250 °C rev-vdW-DF2 favours solid C after Ir(C2H4)2(acac), by 1.03 eV an atom; and IrO2 after O3, by 1.05 eV an atom. The model keeps such atoms on top, for another dose to remove, so a real film may be less pure, or that solid. The precursor's carbon has no sink in the model's main runs, so any that stays shuts the face, and limits the growth by assumption. A lack of deposition by the precursor alone, or a window's upper end, is therefore no sign that it's stable. In the other limit, if its carbon can also become graphite with no barrier, which may be too easy, the precursor alone first goes on depositing at 150 °C in rev-vdW-DF2. Only bare C atoms and chains become graphite, so any other fragments can jam the face, and delay that by over 100 K. IrO2 or IrO3 leaves as fast as its vapour pressure in the model allows at 325 to 350 and 425 to 650 °C in rev-vdW-DF2; 500 to 650 °C in r²SCAN+rVV10; 325 to 650 °C in optB88-vdW. That rate is an upper bound, and the pressure can be several powers of ten off, so any etching, onset or end of growth there is unsure. Up to 400 °C the film is etched as IrO3 in only some functionals (400 °C in rev-vdW-DF2; 50 to 400 °C in RPBE), so that may be their error. At 50 °C that gas's vapour pressure is about 1e-21 Pa in rev-vdW-DF2, 1e-30 Pa in r²SCAN+rVV10, 1e-22 Pa in optB88-vdW and 1e2 Pa in RPBE.", "rev-vdW-DF2": 275.0, "r²SCAN+rVV10": 300.0, "optB88-vdW": 175.0, "RPBE": 0.0}, {"member": "Ir(211)", "note": "With shared crowding, 200 K. The precursor's own deposition leaves 50 K of rev-vdW-DF2's window if its carbon can also become graphite with no barrier. At 275 °C rev-vdW-DF2 favours solid C after Ir(C2H4)2(acac), by 1.08 eV an atom; and IrO2 after O3, by 1.11 eV an atom. The model keeps such atoms on top, for another dose to remove, so a real film may be less pure, or that solid. In the model all sites are alike, and each fragment and top has the best place that was found, so on this face every site can act as the step's edge, and the terraces have no paths of their own. The precursor's carbon has no sink in the model's main runs, so any that stays shuts the face, and limits the growth by assumption. A lack of deposition by the precursor alone, or a window's upper end, is therefore no sign that it's stable. In the other limit, if its carbon can also become graphite with no barrier, which may be too easy, the precursor alone first goes on depositing at 200 °C in rev-vdW-DF2. Only bare C atoms and chains become graphite, so any other fragments can jam the face, and delay that by over 100 K. IrO2 or IrO3 leaves as fast as its vapour pressure in the model allows at 325 and 400 to 650 °C in rev-vdW-DF2; 500 to 650 °C in r²SCAN+rVV10; 325 to 650 °C in optB88-vdW; 75 °C in RPBE. That rate is an upper bound, and the pressure can be several powers of ten off, so any etching, onset or end of growth there is unsure. Up to 400 °C the film is etched as IrO3 in only some functionals (400 °C in rev-vdW-DF2; 400 °C in optB88-vdW; 50 to 400 °C in RPBE), so that may be their error. At 50 °C that gas's vapour pressure is about 1e-21 Pa in rev-vdW-DF2, 1e-30 Pa in r²SCAN+rVV10, 1e-22 Pa in optB88-vdW and 1e2 Pa in RPBE.", "rev-vdW-DF2": 250.0, "r²SCAN+rVV10": 275.0, "optB88-vdW": 250.0, "RPBE": 0.0}], "agreement": {"margin": 25.0, "all methods but RPBE": {"on_each_member's_sign": {"agree": 3, "disagree": 0}, "on_each_pair's_order": {"agree": 0, "disagree": 0, "too_close_to_tell": 3}}, "all methods": {"on_each_member's_sign": {"agree": 0, "disagree": 0, "too_close_to_tell": 3}, "on_each_pair's_order": {"agree": 0, "disagree": 0, "too_close_to_tell": 3}}, "r²SCAN+rVV10 against rev-vdW-DF2": {"on_each_member's_sign": {"agree": 3, "disagree": 0}, "on_each_pair's_order": {"agree": 0, "disagree": 0, "too_close_to_tell": 3}, "mean_difference": 33.3, "mean_absolute_difference_as_percent_of_the_mean_size": 12.5, "mean_absolute_difference_in_changes_between_members_as_percent_of_their_mean_size": null}, "optB88-vdW against rev-vdW-DF2": {"on_each_member's_sign": {"agree": 3, "disagree": 0}, "on_each_pair's_order": {"agree": 0, "disagree": 0, "too_close_to_tell": 3}, "mean_difference": -16.7, "mean_absolute_difference_as_percent_of_the_mean_size": 18.8, "mean_absolute_difference_in_changes_between_members_as_percent_of_their_mean_size": null}, "RPBE against rev-vdW-DF2": {"on_each_member's_sign": {"agree": 0, "disagree": 0, "too_close_to_tell": 3}, "on_each_pair's_order": {"agree": 0, "disagree": 0, "too_close_to_tell": 3}, "mean_difference": -267.0, "mean_absolute_difference_as_percent_of_the_mean_size": 100.0, "mean_absolute_difference_in_changes_between_members_as_percent_of_their_mean_size": null}}}]}